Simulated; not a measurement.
{"material": "P-6m2 InSe(0001) on P2₁/m Zn₃Mo₂O₉(001)", "family": "junctions of semiconductors and insulators", "design": {"substrate": "Zn3Mo2O9", "film": "InSe P-6m2", "fit": 1}, "method": "One abrupt interface between two stoichiometric slabs in vacuum, at 0 K, with the film strained to the substrate. Indices are on the axes of each space group's standard setting. Each crystal was relaxed beforehand in r²SCAN+rVV10 in VASP. The learned potential PET-MAD ranked its faces and endings, and with D3 chose the arrangement, and but for magnetic metals and some other magnets set the film's thinning and inner displacements and each slab's far face, which DFT holds as they are. r²SCAN+rVV10 in our DFT code (PAW, 480 eV, dipole correction) relaxed up to 6 Å on each side of the interface, and the same atoms of each slab alone, for up to three pairs of endings. The values are those of the pair with the highest work of separation less the cost of its two cuts, which is the potential's less what the bare slabs gain in DFT. Band edges are those of the unstrained bulk crystals in HSE06, plus any spin–orbit shift from r²SCAN in VASP, lined up by the atoms' potentials in each slab's middle, and followed to the interface along any field there.", "check_against_measurements": {"summary": "The valence offsets were compared with published measurements on 103 pairs, whatever face was measured, and the conduction offsets on 40, many of them derived from measured gaps. They were 0.91 and 0.93 eV off (root mean square). Half of the valence offsets were within 0.38 eV, but 19 missed by over 1 eV, and the worst by 3.9 eV. Sorted afterwards, those with a face that is said to be made neutral by a partly filled plane, or with a warning of a field, did no better than predicting no change, and those with a gap of over 6 eV were about 1.2 eV off. The work and the dipole are unchecked. About a fifth of the library was added after this comparison: most of its magnets, ordered alloys and semimetals, every crystal of over 24 atoms, and those with Pr, Nd or a noble gas.", "properties": {"valence offset": {"bar": "missed, with a mean error in a change of 0.92 eV, against a bar of 0.35 and 1.76 for predicting no change", "least_change_taken_as_resolved": "0.95 eV"}, "conduction offset": {"bar": "missed, with a mean error in a change of 0.70 eV, against a bar of 0.35 and 1.42 for predicting no change", "least_change_taken_as_resolved": "0.95 eV"}}}, "warnings": ["Only those faces of Zn₃Mo₂O₉ that have small cells were tried, so it may have one of lower energy.", "Nothing tests how far the two crystals would react in time, or whether this interface could be grown. Other faces, endings or oxygen contents can give very different values."], "substrate": {"formula": "Zn3Mo2O9", "space_group": "P2_1/m", "lattice_lengths_A": [7.721, 7.091, 8.348], "face": "(001)", "cells_in_the_ending": 1, "outer_planes_before_relaxing": "O, Zn₂O₄ at 0.4 Å, Mo₂O at 0.9 Å, O₂ at 2.4 Å", "on_the_relaxed_bare_face": "each element's outermost atom lies at a depth of 0.0 Å for O, 0.5 Å for Zn and 0.8 Å for Mo", "hse06_gap_eV": 4.4, "r2scan_rvv10_gap_without_spin_orbit_coupling_eV": 3.17, "spin_orbit_coupling_included": true, "bare_ionisation_energy_eV": 7.6, "bare_electron_affinity_eV": 3.19}, "film": {"formula": "InSe", "space_group": "P-6m2", "lattice_lengths_A": [4.026, 4.026, 16.891], "face": "(0001)", "cells_in_the_ending": 1, "outer_planes_before_relaxing": "Se, In at 1.3 Å", "on_the_relaxed_bare_face": "each element's outermost atom lies at a depth of 0.0 Å for Se and 1.3 Å for In", "note": "The lattice lengths are the unstrained crystal's, and the bare levels the strained film's.", "hse06_gap_eV": 1.1, "r2scan_rvv10_gap_without_spin_orbit_coupling_eV": 0.79, "spin_orbit_coupling_included": true, "bare_ionisation_energy_eV": 5.65, "bare_electron_affinity_eV": 4.55}, "fit": "4 cells of InSe(0001) on 1 of Zn₃Mo₂O₉(001), with [10-10] along [010], in 54.8 Å² and 148 atoms; the film is strained by +1.7% and −4.1% in the plane and +0.9% along its normal", "values": {"valence_offset_eV": 1.33, "conduction_offset_eV": -1.97, "work_of_separation_J_per_m2": 0.34, "shortest_distance_across_A": 2.81, "interface_dipole_eV": -0.62, "alignment": "straddling (type I), with the lower conduction edge in InSe and the higher valence edge in InSe"}, "standard_errors": {"work_of_separation_J_per_m2": 0.01, "valence_offset_eV": 0.02, "conduction_offset_eV": 0.02, "interface_dipole_eV": 0.17, "shortest_distance_across_A": 0.01}, "definitions": {"valence_offset_eV": "The film's valence edge less the substrate's.", "conduction_offset_eV": "The film's conduction edge less the substrate's.", "work_of_separation_J_per_m2": "The energy to part the interface into two relaxed slabs, with the film still strained.", "shortest_distance_across_A": "The shortest distance between an atom of the substrate and one of the film.", "interface_dipole_eV": "How far joining raises the film's levels against the substrate's, from where a common vacuum level puts them.", "standard_errors": "Rough allowances for tied endings, a field in a slab, charge in r²SCAN's bands or a semimetal's gap on the k-mesh. They aren't statistical, and leave out the method's own error."}, "search": ["the learned potential PET-MAD, with D3's dispersion, relaxed 30 placings of 3 pairs of endings, and has a work of separation of 0.34 J/m² for this one", "Zn₃Mo₂O₉ ends, before relaxing and in one cell of its face, in O, Zn₂O₄ at 0.4 Å, Mo₂O at 0.9 Å, O₂ at 2.4 Å", "InSe ends, before relaxing and in one cell of its face, in Se, In at 1.3 Å"], "other_endings": ["in the same DFT with Zn₃Mo₂O₉ ending in Zn₂O₂, O at 1.2 Å, Zn₂O₄ at 1.6 Å, Mo₂O at 2.1 Å, which ranks 0.02 J/m² behind: valence offset +1.37 eV, conduction offset −1.93 eV, dipole −0.28 eV and work of separation 0.32 J/m², with a bare ionisation energy of 7.30 eV for Zn₃Mo₂O₉ and Se–Zn nearest across (its joined cell's furthest atom, of Zn, moved 0.22 Å)", "in the same DFT with Zn₃Mo₂O₉ ending in O₂, Mo₂O at 1.9 Å, Zn₂O₄ at 2.4 Å, O at 2.8 Å (the cut goes through a plane of O₃, and leaves it partly filled, with O₂), which ranks 0.14 J/m² behind: valence offset +3.22 eV, conduction offset −0.08 eV, dipole −0.06 eV and work of separation 0.17 J/m², with a bare ionisation energy of 8.92 eV for Zn₃Mo₂O₉ and Se–O nearest across (its joined cell's furthest atom, of Zn, moved 0.51 Å)", "another pair of endings ties with the first, in this ranking or in the potential's alone, so its values could have come first"], "bonding": "shortest distance across 2.81 Å (Se–Zn, the film's atom first); contacts within 1.17 times their covalent radii and 0.7 Å of both atoms' shortest: Se–Zn 1.8 per nm² at 2.81 Å", "structure": {"cell_A": [[7.091, 0.0, 0.0], [0.0, 7.721, 0.0], [0.0, 0.0, 69.12]], "symbols": "O Zn Zn O O O O Zn O O Zn O Mo Mo O O O O Mo Mo O Zn O O Zn O O O O Zn Zn O O O O Zn O O Zn O Mo Mo O O O O Mo Mo O Zn O O Zn O O O O Zn Zn O O O O Zn O O Zn O Mo Mo O O O O Mo Mo O Zn O O Zn O O O Se In In Se Se In In Se Se In In Se Se In In Se Se In In Se Se In In Se Se In In Se Se In In Se Se In In Se Se In In Se Se In In Se Se In In Se Se In In Se Se In In Se Se In In Se Se In In Se", "substrate_atoms": 84, "positions_from_the_learned_potential_A": [[5.32, 3.38, 7.41], [3.54, 3.96, 7.57], [7.09, 3.96, 7.57], [1.77, 4.56, 7.49], [5.31, 0.16, 8.54], [0.33, 2.29, 8.84], [3.21, 2.29, 8.84], [5.32, 2.07, 8.84], [6.76, 5.46, 9.05], [3.87, 5.46, 9.05], [1.77, 5.65, 9.09], [1.77, 7.57, 9.24], [5.32, 6.41, 9.48], [1.77, 1.56, 9.58], [5.32, 2.2, 10.81], [1.77, 5.05, 10.97], [5.32, 6.8, 11.19], [1.77, 1.8, 11.32], [5.32, 2.43, 12.54], [1.77, 5.43, 12.68], [5.32, 4.16, 12.84], [5.32, 6.09, 13.01], [0.34, 6.39, 13.12], [3.21, 6.39, 13.12], [1.77, 1.99, 13.24], [6.75, 1.67, 13.28], [3.89, 1.67, 13.28], [1.77, 3.92, 13.59], [5.32, 7.02, 14.72], [3.55, 0.07, 14.77], [0.0, 0.07, 14.77], [1.77, 0.83, 14.81], [5.32, 3.94, 15.94], [0.34, 6.18, 16.25], [3.2, 6.18, 16.25], [5.32, 5.86, 16.29], [6.75, 1.47, 16.41], [3.89, 1.47, 16.41], [1.77, 1.77, 16.52], [1.77, 3.69, 16.7], [5.32, 2.43, 16.85], [1.77, 5.43, 16.99], [5.32, 6.0, 18.22], [1.77, 1.16, 18.38], [5.32, 2.8, 18.57], [1.77, 5.68, 18.73], [5.32, 6.25, 19.96], [1.77, 1.53, 20.1], [5.32, 0.27, 20.25], [5.32, 2.19, 20.43], [0.34, 2.49, 20.54], [3.21, 2.49, 20.54], [1.77, 5.82, 20.66], [6.75, 5.5, 20.7], [3.89, 5.5, 20.7], [1.77, 0.02, 21.01], [5.32, 3.13, 22.14], [3.55, 3.89, 22.18], [0.0, 3.89, 22.18], [1.77, 4.66, 22.23], [5.32, 0.04, 23.36], [0.34, 2.29, 23.66], [3.21, 2.29, 23.65], [5.32, 1.97, 23.72], [6.75, 5.3, 23.84], [3.89, 5.3, 23.84], [1.77, 5.59, 23.95], [1.77, 7.52, 23.9], [5.32, 6.26, 24.27], [1.77, 1.49, 24.33], [5.32, 2.05, 25.67], [1.77, 5.25, 25.86], [5.33, 6.67, 25.98], [1.78, 1.59, 26.07], [5.32, 2.31, 27.41], [1.78, 5.41, 27.6], [5.33, 4.05, 27.66], [5.32, 5.98, 27.79], [0.26, 6.23, 28.09], [3.3, 6.22, 28.08], [1.77, 1.86, 27.99], [6.81, 1.62, 28.11], [3.83, 1.62, 28.12], [1.77, 3.77, 28.24], [0.61, 3.33, 61.71], [2.93, 3.33, 60.42], [2.92, 3.33, 57.63], [0.6, 3.33, 56.34], [1.8, 5.27, 53.19], [0.57, 3.34, 51.89], [0.58, 3.34, 49.11], [1.81, 5.27, 47.82], [0.6, 3.34, 44.67], [2.92, 3.33, 43.37], [2.92, 3.33, 40.59], [0.6, 3.33, 39.3], [1.8, 5.27, 36.15], [0.57, 3.33, 34.87], [0.57, 3.31, 32.09], [1.82, 5.28, 30.92], [0.61, 7.19, 61.71], [2.93, 7.19, 60.42], [2.92, 7.19, 57.63], [0.6, 7.19, 56.34], [1.8, 1.41, 53.19], [0.57, 7.2, 51.89], [0.58, 7.2, 49.11], [1.81, 1.41, 47.82], [0.6, 7.2, 44.67], [2.92, 7.19, 43.37], [2.92, 7.19, 40.59], [0.6, 7.19, 39.3], [1.8, 1.41, 36.15], [0.56, 7.21, 34.86], [0.53, 7.22, 32.07], [1.8, 1.4, 30.75], [4.16, 5.26, 61.71], [6.47, 5.26, 60.42], [6.46, 5.26, 57.63], [4.15, 5.26, 56.34], [5.35, 7.2, 53.19], [4.12, 5.27, 51.89], [4.12, 5.27, 49.11], [5.35, 7.2, 47.82], [4.15, 5.27, 44.67], [6.46, 5.26, 43.37], [6.46, 5.26, 40.59], [4.15, 5.26, 39.3], [5.35, 7.2, 36.15], [4.12, 5.27, 34.87], [4.16, 5.28, 32.1], [5.35, 7.17, 30.72], [4.16, 1.4, 61.71], [6.47, 1.4, 60.42], [6.46, 1.4, 57.63], [4.15, 1.4, 56.34], [5.35, 3.34, 53.19], [4.12, 1.41, 51.89], [4.12, 1.41, 49.11], [5.35, 3.34, 47.82], [4.15, 1.4, 44.67], [6.46, 1.4, 43.37], [6.46, 1.4, 40.59], [4.15, 1.4, 39.3], [5.35, 3.34, 36.15], [4.11, 1.4, 34.84], [4.12, 1.38, 32.02], [5.36, 3.33, 30.82]], "relaxed_positions_A": [[5.32, 3.38, 7.41], [3.54, 3.96, 7.57], [7.09, 3.96, 7.57], [1.77, 4.56, 7.49], [5.31, 0.16, 8.54], [0.33, 2.29, 8.84], [3.21, 2.29, 8.84], [5.32, 2.07, 8.84], [6.76, 5.46, 9.05], [3.87, 5.46, 9.05], [1.77, 5.65, 9.09], [1.77, 7.57, 9.24], [5.32, 6.41, 9.48], [1.77, 1.56, 9.58], [5.32, 2.2, 10.81], [1.77, 5.05, 10.97], [5.32, 6.8, 11.19], [1.77, 1.8, 11.32], [5.32, 2.43, 12.54], [1.77, 5.43, 12.68], [5.32, 4.16, 12.84], [5.32, 6.09, 13.01], [0.34, 6.39, 13.12], [3.21, 6.39, 13.12], [1.77, 1.99, 13.24], [6.75, 1.67, 13.28], [3.89, 1.67, 13.28], [1.77, 3.92, 13.59], [5.32, 7.02, 14.72], [3.55, 0.07, 14.77], [0.0, 0.07, 14.77], [1.77, 0.83, 14.81], [5.32, 3.94, 15.94], [0.34, 6.18, 16.25], [3.2, 6.18, 16.25], [5.32, 5.86, 16.29], [6.75, 1.47, 16.41], [3.89, 1.47, 16.41], [1.77, 1.77, 16.52], [1.77, 3.69, 16.7], [5.32, 2.43, 16.85], [1.77, 5.43, 16.99], [5.32, 6.0, 18.22], [1.77, 1.16, 18.38], [5.32, 2.8, 18.57], [1.77, 5.68, 18.73], [5.32, 6.25, 19.96], [1.77, 1.53, 20.1], [5.32, 0.27, 20.25], [5.32, 2.19, 20.43], [0.34, 2.49, 20.54], [3.21, 2.49, 20.54], [1.77, 5.82, 20.66], [6.75, 5.5, 20.7], [3.89, 5.5, 20.7], [1.77, 0.02, 21.01], [5.32, 3.13, 22.14], [3.55, 3.89, 22.18], [0.0, 3.89, 22.18], [1.77, 4.66, 22.23], [5.32, 0.04, 23.36], [0.34, 2.3, 23.66], [3.21, 2.29, 23.65], [5.32, 1.97, 23.72], [6.75, 5.29, 23.85], [3.89, 5.29, 23.85], [1.77, 5.58, 23.95], [1.77, 7.51, 23.92], [5.32, 6.26, 24.27], [1.77, 1.49, 24.33], [5.32, 2.04, 25.67], [1.77, 5.24, 25.86], [5.32, 6.67, 25.98], [1.78, 1.61, 26.08], [5.32, 2.3, 27.41], [1.78, 5.4, 27.61], [5.32, 4.05, 27.66], [5.33, 5.98, 27.78], [0.26, 6.22, 28.1], [3.3, 6.21, 28.1], [1.77, 1.86, 27.98], [6.8, 1.61, 28.12], [3.83, 1.62, 28.12], [1.77, 3.77, 28.26], [0.61, 3.33, 61.71], [2.93, 3.33, 60.42], [2.92, 3.33, 57.63], [0.6, 3.33, 56.34], [1.8, 5.26, 53.19], [0.57, 3.33, 51.89], [0.58, 3.33, 49.11], [1.81, 5.26, 47.82], [0.6, 3.33, 44.67], [2.92, 3.33, 43.38], [2.92, 3.33, 40.59], [0.6, 3.33, 39.3], [1.8, 5.26, 36.15], [0.57, 3.32, 34.86], [0.57, 3.31, 32.09], [1.82, 5.28, 30.93], [0.61, 7.19, 61.71], [2.93, 7.19, 60.42], [2.92, 7.19, 57.63], [0.6, 7.19, 56.34], [1.8, 1.4, 53.19], [0.57, 7.19, 51.89], [0.58, 7.19, 49.11], [1.81, 1.4, 47.82], [0.6, 7.19, 44.67], [2.92, 7.19, 43.38], [2.92, 7.19, 40.59], [0.6, 7.19, 39.3], [1.8, 1.4, 36.15], [0.56, 7.2, 34.86], [0.52, 7.22, 32.08], [1.79, 1.39, 30.76], [4.16, 5.26, 61.71], [6.47, 5.26, 60.42], [6.46, 5.26, 57.63], [4.15, 5.26, 56.34], [5.35, 7.19, 53.19], [4.12, 5.26, 51.89], [4.12, 5.26, 49.11], [5.35, 7.19, 47.82], [4.15, 5.26, 44.67], [6.46, 5.26, 43.38], [6.46, 5.26, 40.59], [4.15, 5.26, 39.3], [5.35, 7.19, 36.15], [4.12, 5.27, 34.87], [4.16, 5.28, 32.11], [5.35, 7.17, 30.71], [4.16, 1.39, 61.71], [6.47, 1.4, 60.42], [6.46, 1.4, 57.63], [4.15, 1.4, 56.34], [5.35, 3.33, 53.19], [4.12, 1.4, 51.89], [4.12, 1.4, 49.11], [5.35, 3.33, 47.82], [4.15, 1.4, 44.67], [6.46, 1.4, 43.38], [6.46, 1.4, 40.59], [4.15, 1.4, 39.3], [5.35, 3.33, 36.15], [4.12, 1.4, 34.84], [4.12, 1.38, 32.03], [5.35, 3.34, 30.82]], "largest_force_eV_per_A": 0.068}, "run_times": ["structure search with the learned potential PET-MAD and D3 (148 atoms): 351 s on 16 vCPUs (Intel Xeon).", "r²SCAN+rVV10 potentials and edges of a bulk crystal in our DFT code, 2 runs (8 to 28 atoms): 7 to 9 s each on 16 vCPUs (AMD EPYC).", "HSE06 band edges of a bulk crystal in our DFT code (28 atoms): 12 s on 60 vCPUs (AMD EPYC).", "HSE06 band edges of a bulk crystal in our DFT code (8 atoms): 10 s on 16 vCPUs (AMD EPYC).", "r²SCAN+rVV10 relaxation of a slab in our DFT code, 7 runs (64 to 148 atoms): 21 to 166 s each on 16 vCPUs (AMD EPYC).", "r²SCAN+rVV10 single point of a slab in our DFT code, 7 runs (64 to 148 atoms): 33 to 220 s each on 16 vCPUs (AMD EPYC, Intel Xeon)."]}